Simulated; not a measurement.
{"property": "cleavage", "host": "TiO2", "host_structure": "anatase", "plane": "(1 1 0)", "series": ["The cleavage of anatase TiO2", "The cleavage of anatase crystals on (1 1 0)"], "definition": "The work of separation is the energy to part the crystal at a cut, per unit area, and so is the sum of the two new faces' energies. The rigid one moves the two sides apart with no atom relaxed, and the traction is its slope with the opening. The cut is the one with the lowest relaxed work that was found in the plane's own cell, and the lowest work also counts any wider cell that was searched. Griffith's toughness is the stress intensity at which a sharp mode-I crack on this plane releases the lowest work, by anisotropic elasticity in plane strain. It is given as a range over the directions of the crack's front. It leaves out lattice trapping and plastic flow, so a ductile metal's real toughness is far higher. The z axis is the plane's normal, so a slab's upper face is (1 1 0).", "method": "r²SCAN in VASP 6.6.1 (a patched build), on 36 atoms that are 16.0 Å thick, in a cell of 5.34 × 5.49 Å at 61°, with about 12.5 Å of vacuum once they're apart. The learned potential PET-MAD ranked 8 cuts of the plane's own cell, and searched the lowest for other forms, in 110 relaxations from shakes and bursts of heat. It searched 3 doubled cells likewise, for reconstructions and stepped cuts, in 803 more. r²SCAN then relaxed the starts that are listed, and every value and structure here is DFT's. No atom was added or removed, and a reconstruction of a longer period would be missed. Forms in which N or O pairs as in a molecule were left out, where there was any other. Proposed forms in which a layer peels off were left out, since in a metastable crystal they begin another phase. So were clean faces on which the search's heat or hard shakes had put an atom on another element's site, or sunk one metal below another, which takes diffusion. The slab's middle, with 12 of its atoms, was held as in the crystal. The rest was relaxed on 8 k-points, and the energy is on 25 k-points, with Gaussian smearing of 0.07 eV and, where its faces differ, a dipole correction. A relaxation had that only if the slab has a gap and its two vacuum levels differ by over 1 eV. The closed cell has the same points in the plane, and its cut was opened by lengthening its third vector. All values are from plane waves to 600 eV and the PAW datasets Ti_sv_GW and O_GW_new. Stresses were corrected for the basis's Pulay stress. Moments, parallel on each face, were tried on the atoms that lose bonds, in the rigid cut and in any low slab with a gap under 0.6 eV. A magnetic state is given if it's over 4 meV lower, so where moments are just setting in, a traction can be too high by a few per cent of the peak. PBEsol and r²SCAN+rVV10 repeated the key energies, and the traction at r²SCAN's peak, as single points on its structures, strained to their own lattices, but for r²SCAN+rVV10, which is on r²SCAN's. HSE06 repeated the relaxed work on the unstrained structures and 9 k-points, with r²SCAN's change to the finer mesh added. The other functionals had the starting moments of r²SCAN's magnetic states, and tried no others. Bader's charges are from critic2. Neighbours are listed out to 2.36 Å, or to 1.22 times the nearest one's distance if that is more, and gaps are those on the k-mesh. There is no spin–orbit coupling, zero-point motion or temperature.", "known_errors": "On the cases calculated so far, the main method missed its check against published measurements, most of them taken from abstracts or at second hand: Griffith's toughness was off by 31% (0.18 MPa√m) at the median of 37 measured planes of brittle crystals, and too low in 25, and the order was right in 92% of the pairs whose measurements differ by over 30%. The plane of lowest toughness was one that is seen to cleave most readily in 36 of 47 crystals. In a sample of planes, a finer k-mesh or a thicker slab moved the work by under 1%, but by 3% where a face reconstructs deeply. Single points in a second code, our DFT code, on the same structures gave most works within 2%, and all within about 4%. With dispersion a slab still attracts its images: twice the vacuum raised such functionals' works by up to 0.013 J/m², which is 3% of a layered crystal's. A harder search of the wider cells was then added wherever a wider form competes, except in metallic elements, but such a plane may have a still lower one. The traction is that of the cut of the lowest rigid work, and on the learned potential another cut's peak is over 10% lower in 4% of planes.", "doubts": ["Some of these results are doubtful; see the notes after them."], "rigid_work_of_separation_J_per_m2": {"r2SCAN": 4.81, "PBEsol": 4.46, "r2SCAN+rVV10": 5.17}, "relaxed_work_of_separation_J_per_m2": {"r2SCAN": 2.42, "PBEsol": 2.22, "r2SCAN+rVV10": 2.73, "HSE06": 2.34}, "agreement_on_the_lowest_work": "The methods span 0.51 J/m², or 21% of their mean size.", "peak_traction_GPa": {"r2SCAN": 33.5, "PBEsol": 32.0, "r2SCAN+rVV10": 34.8}, "agreement_on_the_traction": "The methods span 2.8 GPa, or 8% of their mean size.", "opening_at_the_peak_r2SCAN_ang": 0.53, "Griffith_toughness_r2SCAN_MPa_sqrt_m": [0.67, 0.77], "stiffness_along_the_normal_r2SCAN_GPa": 325, "cut": {"bonds_broken_in_the_cell": "4 Ti–O of 1.93 Å", "outermost_atoms": "1 Ti + 2 O on both faces", "gap_between_its_atomic_planes_ang": 1.34, "bonds_broken_per_nm2": 15.6, "rigid_work_per_broken_bond_r2SCAN_eV": 1.92}, "perfect_crystal_r2SCAN": {"space_group": "I4_1/amd (141)", "conventional_cell_to_which_the_indices_refer": {"a_ang": 3.777, "c_ang": 9.583}, "gap_eV": 2.56, "atoms": [{"element": "Ti", "neighbours_ang": "4 O at 1.933, 2 O at 1.986", "bader_charge_e": 2.36}, {"element": "O", "neighbours_ang": "2 Ti at 1.933, 1 Ti at 1.986", "bader_charge_e": -1.18}]}, "rigid_opening_r2SCAN": {"columns": ["opening_ang", "energy_J_per_m2", "traction_GPa", "gap_eV"], "rows": ["0 | 0.0 | 0.0 | 2.53", "0.15 | 0.154 | 18.8 | 2.48", "0.3 | 0.524 | 29.0 | 2.33", "0.45 | 0.997 | 33.1 | 2.21", "0.53 | 1.265 | 33.5 | 2.15", "0.6 | 1.5 | 33.2 | 2.11", "0.8 | 2.14 | 30.2 | 2.02", "1.05 | 2.829 | 24.5 | 1.95", "1.4 | 3.547 | 16.6 | 1.89", "1.9 | 4.168 | 8.7 | 1.84", "2.6 | 4.567 | 3.28 | 1.81", "3.6 | 4.749 | 0.76 | 1.79", "apart | 4.806 | – | 1.77"]}, "starts_on_the_coarser_mesh_r2SCAN": [{"start": "the rigid cut", "work_J_per_m2": 2.73}, {"start": "the rigid cut", "cut": {"bonds_broken_in_the_cell": "4 Ti–O of 1.93 Å, 4 Ti–O of 1.99 Å", "outermost_atoms": "1 Ti on both faces", "shape": "the sides interlock by 1.34 Å"}, "work_J_per_m2": 9.91}, {"start": "the potential's lowest", "work_J_per_m2": 2.7}, {"start": "the potential's lowest", "work_J_per_m2": 2.42, "ended": "as the one given"}, {"start": "a shake of the best", "work_J_per_m2": 2.42}], "relaxed_slab_r2SCAN": {"slab_gap_eV": 2.22, "ionisation_energy_of_the_highest_filled_level_which_may_be_a_surface_state_eV": 7.86, "outermost_atoms_of_either_face": [{"element": "O", "depth_ang": 0.0, "moved_outwards_ang": -0.12, "moved_sideways_ang": 1.38, "neighbours_ang": "2 Ti at 1.807", "bader_charge_e": -1.03}, {"element": "O", "depth_ang": 0.04, "moved_outwards_ang": -0.16, "moved_sideways_ang": 1.39, "neighbours_ang": "2 Ti at 1.799", "bader_charge_e": -1.02}, {"element": "Ti", "depth_ang": 0.95, "moved_outwards_ang": 0.26, "moved_sideways_ang": 1.54, "neighbours_ang": "2 O at 1.803, 1 O at 1.873, 1 O at 2.026, 1 O at 2.079", "bader_charge_e": 2.28}, {"element": "O", "depth_ang": 1.24, "moved_outwards_ang": -0.03, "moved_sideways_ang": 0.39, "neighbours_ang": "1 Ti at 1.858, 1 Ti at 2.026, 1 Ti at 2.070", "bader_charge_e": -1.2}, {"element": "O", "depth_ang": 1.27, "moved_outwards_ang": -0.06, "moved_sideways_ang": 0.39, "neighbours_ang": "1 Ti at 1.849, 1 Ti at 2.033, 1 Ti at 2.079", "bader_charge_e": -1.2}], "structure": {"cell_ang": [[5.342, 0.0, 0.0], [2.671, 4.791, 0.0], [0.0, 0.0, 27.2]], "atoms_ang": ["Ti 2.648 1.624 7.324", "O 3.998 -2.379 6.374", "O 3.998 -7.197 6.411", "Ti 2.663 -1.619 7.324", "O 1.207 -4.754 7.643", "O 1.439 -0.031 7.619", "Ti 5.333 0.003 8.783", "O 5.305 -2.042 8.820", "O 5.378 -7.534 8.821", "Ti 4.007 -2.396 10.323", "O 3.982 -4.355 10.289", "O 4.041 -0.435 10.298", "Ti 8.013 0.000 11.592", "O 8.013 -1.986 11.592", "O 8.013 -7.597 11.592", "Ti 6.677 -2.396 12.927", "O 6.677 -4.381 12.927", "O 6.677 -0.410 12.927", "Ti 10.683 0.000 14.263", "O 10.683 -1.986 14.263", "O 10.683 -7.597 14.263", "Ti 9.348 -2.396 15.598", "O 9.348 -4.381 15.598", "O 9.348 -0.410 15.598", "Ti 13.354 0.000 16.867", "O 13.320 -1.960 16.891", "O 13.379 -7.623 16.901", "Ti 12.028 -2.398 18.407", "O 11.983 -4.444 18.368", "O 12.056 -0.353 18.369", "Ti 14.698 -0.777 19.866", "O 15.921 -2.365 19.571", "O 16.154 -7.225 19.547", "Ti 14.713 -4.020 19.866", "O 13.363 -4.782 20.778", "O 13.363 -0.017 20.815"]}}, "notes_on_the_results": {"doubts": ["The clean slab's relaxation reaches its held middle, whose bonds changed by up to 2.4% and whose forces reach 0.7 eV/Å. So a thicker slab may give a lower work.", "Even in the plane's own cell, the clean faces are a reconstruction that the search found, and which may need heat to form. Relaxed as they were cut, their work without spin is 0.30 J/m², or 13%, higher."]}, "run_times": ["r²SCAN relaxation of the crystal, in VASP (6 atoms): 367 s on 16 vCPUs (AMD EPYC).", "a search of cuts and their faces on the learned potential PET-MAD (36 atoms): 348 s on 16 vCPUs (AMD EPYC).", "r²SCAN relaxation of a slab, in VASP, 4 runs (36 atoms): 841 to 2,255 s each on 32 vCPUs (AMD EPYC, Intel Xeon).", "r²SCAN relaxation of a slab, from a shake, in VASP (36 atoms): 1,591 s on 32 vCPUs (AMD EPYC).", "r²SCAN single point of a slab, in VASP, 5 runs (36 atoms): 300 to 2,738 s each on 32 vCPUs (AMD EPYC, Intel Xeon).", "r²SCAN single point of the closed cell, in VASP, 2 runs (36 atoms): 152 to 339 s each on 32 vCPUs (AMD EPYC).", "r²SCAN single point of a partly opened cut, in VASP, 11 runs (36 atoms): 243 to 424 s each on 32 vCPUs (AMD EPYC, Intel Xeon).", "PBEsol relaxation of the crystal, in VASP (6 atoms): 35 s on 16 vCPUs (Intel Xeon).", "PBEsol single point of the closed cell, in VASP (36 atoms): 210 s on 32 vCPUs (AMD EPYC).", "PBEsol single point of a slab, in VASP, 2 runs (36 atoms): 650 to 901 s each on 32 vCPUs (AMD EPYC, Intel Xeon).", "PBEsol single point of a partly opened cut, in VASP (36 atoms): 203 s on 32 vCPUs (Intel Xeon).", "r²SCAN+rVV10 single point of the closed cell, in VASP (36 atoms): 287 s on 32 vCPUs (AMD EPYC).", "r²SCAN+rVV10 single point of a slab, in VASP, 2 runs (36 atoms): 665 to 811 s each on 32 vCPUs (AMD EPYC, Intel Xeon).", "r²SCAN+rVV10 single point of a partly opened cut, in VASP (36 atoms): 253 s on 32 vCPUs (Intel Xeon).", "HSE06 single point of the closed cell, in VASP (36 atoms): 5,023 s on 32 vCPUs (AMD EPYC).", "HSE06 single point of a slab, in VASP (36 atoms): 6,188 s on 32 vCPUs (AMD EPYC).", "a search of faces in a wider cell on the learned potential PET-MAD, 3 runs (72 atoms): 1,877 to 2,246 s each on 16 vCPUs (AMD EPYC).", "r²SCAN phonons and stiffness of the unstrained crystal, in VASP (24 atoms): 643 s on 32 vCPUs (AMD EPYC)."]}